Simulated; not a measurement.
{"material": "Fd-3m HfMo₂(111) on P6₃mc BeO(0001)A", "family": "metals on semiconductors and insulators", "design": {"substrate": "BeO", "film": "HfMo2", "fit": 1}, "method": "One abrupt interface between two stoichiometric slabs in vacuum, at 0 K, with the film strained to the substrate. Indices are on the axes of each space group's standard setting. Each crystal was relaxed beforehand in r²SCAN+rVV10 in VASP. The learned potential PET-MAD ranked its faces and endings, and with D3 chose the arrangement, and but for magnetic metals and some other magnets set the film's thinning and inner displacements and each slab's far face, which DFT holds as they are. r²SCAN+rVV10 in our DFT code (PAW, 480 eV, dipole correction) relaxed up to 6 Å on each side of the interface, and the same atoms of each slab alone, for up to three pairs of endings. The values are those of the pair with the highest work of separation less the cost of its two cuts, which is the potential's less what the bare slabs gain in DFT. Band edges are those of the unstrained bulk crystals in HSE06, plus any spin–orbit shift from r²SCAN in VASP, lined up by the atoms' potentials in each slab's middle, and followed to the interface along any field there.", "check_against_measurements": {"summary": "The barriers were compared with published measurements on 249 pairs, whatever face was measured and with a pair's two barriers related by its measured gap, and were 0.45 eV off for electrons and 0.53 for holes (root mean square), with the largest misses on wide gaps. Their differences between two substrates under one metal beat predicting none, though for electrons only narrowly without the gaps of over 5 eV, but those between two metals on one substrate didn't: they were 0.44 eV off against 0.38, though 70% of those measured at 0.2 eV or more had the right sign. The works were compared with those of 62 pairs, mostly from liquid drops on ceramics or glass and then raised by 28% (the median by which the solid metals' calculated surface energies exceed their liquids' measured surface tensions), and were 0.76 J/m² too high on average, most of all on nitrides, SiC and diamond, and their differences were worse than predicting none (1.04 against 0.54 J/m²). The dipole is unchecked. Where two metals' barriers were calculated to differ by 0.65 eV or more, the measured difference was typically a third of that, so a ranking of metals is the calculation's, and may not hold in real contacts. The 25 electron barriers that were calculated at 0.6 eV or less, with 1.5 eV or more for holes, were 0.5 eV too low on average. About a fifth of the library was added after this comparison: most of its magnets, ordered alloys and semimetals, every crystal of over 24 atoms, and those with Pr, Nd or a noble gas. Eleven electron barriers with those metals, seven of them Cr's, were then 0.77 eV off, or 0.43 without Cr on BN, which was 2.2 eV too low. Three more were stopped unfinished.", "properties": {"electron barrier": {"bar": "missed, with an error in a change of substrate of 0.63 eV, against a bar of 0.40 and 1.31 for predicting no change", "least_change_taken_as_resolved": "0.65 eV"}, "hole barrier": {"bar": "missed, with an error in a change of substrate of 0.80 eV, against a bar of 0.40 and 1.71 for predicting no change", "least_change_taken_as_resolved": "0.8 eV"}}, "failed": {"a barrier's change between two metals on one substrate": "an error of 0.44 eV, against a bar of 0.40 and 0.38 for predicting no change", "work of separation": "an error in a change of 1.04 J/m², against a bar of 0.45 and 0.54 for predicting no change"}}, "known_limit": "Against measurements of liquid metals on crystals with a gap, this method's works of separation did worse than predicting no change. They are those of ideal, clean faces, and can be many times the measured ones, above all on diamond, SiC and nitrides.", "warnings": ["Nothing tests whether the two crystals would react, or whether this interface could be grown. Other faces, endings or oxygen contents can give very different values."], "caution": "Some of these results are doubtful; see the notes after them.", "substrate": {"formula": "BeO", "space_group": "P6_3mc", "lattice_lengths_A": [2.689, 2.689, 4.366], "face": "(0001)A", "cells_in_the_ending": 4, "outer_planes_before_relaxing": "Be₃, O₄ at 0.5 Å, Be₄ at 2.2 Å, O₄ at 2.7 Å", "hse06_gap_eV": 9.59, "r2scan_rvv10_gap_without_spin_orbit_coupling_eV": 8.51, "spin_orbit_coupling_included": false, "bare_ionisation_energy_eV": 7.41, "bare_electron_affinity_eV": -2.18}, "film": {"formula": "HfMo2", "space_group": "Fd-3m", "lattice_lengths_A": [7.535, 7.535, 7.535], "face": "(111)", "cells_in_the_ending": 1, "outer_planes_before_relaxing": "Hf, Mo at 0.5 Å, Hf at 1.1 Å, Mo₃ at 2.7 Å", "note": "The lattice lengths are the unstrained crystal's, and the bare levels the strained film's.", "bare_work_function_eV": 3.64}, "fit": "1 cell of HfMo₂(111) on 4 of BeO(0001)A, with [1-10] along [11-20], in 25.0 Å² and 90 atoms; the film is strained by +0.9% and +0.9% in the plane and −0.9% along its normal", "values": {"electron_barrier_eV": 4.88, "hole_barrier_eV": 4.72, "work_of_separation_J_per_m2": 3.1, "shortest_distance_across_A": 2.28, "interface_dipole_eV": 0.94}, "standard_errors": {"electron_barrier_eV": 0.17, "hole_barrier_eV": 0.17, "interface_dipole_eV": 0.17}, "definitions": {"electron_barrier_eV": "The substrate's conduction edge less the Fermi level.", "hole_barrier_eV": "The Fermi level less the substrate's valence edge.", "work_of_separation_J_per_m2": "The energy to part the interface into two relaxed slabs, with the film still strained.", "shortest_distance_across_A": "The shortest distance between an atom of the substrate and one of the film.", "interface_dipole_eV": "How far joining raises the film's levels against the substrate's, from where a common vacuum level puts them.", "standard_errors": "Rough allowances for tied endings, a field in a slab, charge in r²SCAN's bands or a semimetal's gap on the k-mesh. They aren't statistical, and leave out the method's own error."}, "search": ["the learned potential PET-MAD, with D3's dispersion, relaxed 96 placings of 6 pairs of endings, and has a work of separation of 3.32 J/m² for this one", "BeO(0001)A is made neutral by a partly filled outer plane, and ends, before relaxing and in 4 cells of its face, in Be₃, O₄ at 0.5 Å, Be₄ at 2.2 Å, O₄ at 2.7 Å", "HfMo₂ ends, before relaxing and in one cell of its face, in Hf, Mo at 0.5 Å, Hf at 1.1 Å, Mo₃ at 2.7 Å"], "other_endings": ["in the same DFT with HfMo₂ ending in Hf, Mo₃ at 1.6 Å, which ranks 0.45 J/m² behind: electron barrier 5.31 eV, hole barrier 4.29 eV, dipole −0.03 eV and work of separation 2.83 J/m² (its joined cell's furthest atom, of Hf, moved 0.08 Å; less sure, for a field in a slab and states deep in a bare slab's gap)", "in the same DFT with BeO ending in O, Be₄ at 1.7 Å, O₄ at 2.2 Å and HfMo₂ ending in Mo₃, Hf at 1.6 Å, Mo at 2.2 Å, Hf at 2.7 Å, which ranks 0.78 J/m² behind: electron barrier 4.25 eV, hole barrier 5.34 eV, dipole +0.19 eV and work of separation 2.76 J/m² (its joined cell's furthest atom, of O, moved 0.21 Å; less sure, for a field in a slab, states deep in a bare slab's gap and a rearranged bare slab)"], "bonding": "shortest distance across 2.28 Å (Hf–O, the film's atom first); contacts within 1.17 times their covalent radii and 0.7 Å of both atoms' shortest: Hf–O 12.0 per nm² at 2.28 Å, Mo–O 4.0 per nm² at 2.46 Å, Mo–Be 12.0 per nm² at 2.54 Å, Hf–Be 35.9 per nm² at 2.94–2.97 Å", "structure": {"cell_A": [[5.377, 0.0, 0.0], [-2.689, 4.657, 0.0], [0.0, 0.0, 44.8]], "symbols": "Be O O O O Be Be Be Be O O O O Be Be Be Be O O O O Be Be Be Be O O O O Be Be Be Be O O O O Be Be Be Be O O O O Be Be Be Be O O O O Be Be Be Be O O O O Be Be Be Be O O O O Be Be Be Mo Mo Mo Hf Mo Hf Mo Mo Mo Hf Mo Hf Mo Mo Mo Hf Mo Hf", "substrate_atoms": 72, "positions_from_the_learned_potential_A": [[-1.34, 2.33, 6.87], [4.03, 0.87, 7.43], [2.77, 3.06, 7.43], [1.34, 0.78, 7.59], [-0.08, 3.06, 7.43], [1.34, 3.88, 7.82], [2.6, 1.5, 8.08], [-1.34, 3.99, 8.08], [0.09, 1.5, 8.08], [1.34, 3.88, 9.57], [2.69, 1.55, 9.69], [-1.35, 3.88, 9.69], [-0.0, 1.55, 9.7], [4.03, 0.77, 10.19], [2.68, 3.11, 10.19], [1.34, 0.78, 10.23], [0.01, 3.11, 10.19], [4.03, 0.78, 11.84], [2.69, 3.1, 11.84], [1.34, 0.78, 11.84], [-0.0, 3.1, 11.84], [1.34, 3.88, 12.38], [2.69, 1.55, 12.38], [-1.34, 3.88, 12.38], [-0.0, 1.55, 12.38], [1.34, 3.88, 14.03], [2.69, 1.55, 14.03], [-1.34, 3.88, 14.03], [-0.0, 1.55, 14.03], [4.03, 0.78, 14.56], [2.69, 3.1, 14.56], [1.34, 0.78, 14.56], [-0.0, 3.1, 14.56], [4.03, 0.78, 16.21], [2.69, 3.1, 16.21], [1.34, 0.78, 16.21], [-0.0, 3.1, 16.21], [1.34, 3.88, 16.74], [2.69, 1.55, 16.74], [-1.34, 3.88, 16.74], [-0.0, 1.55, 16.74], [1.34, 3.88, 18.39], [2.69, 1.55, 18.39], [-1.34, 3.88, 18.39], [-0.0, 1.55, 18.39], [4.03, 0.78, 18.93], [2.69, 3.1, 18.93], [1.34, 0.78, 18.93], [-0.0, 3.1, 18.93], [4.03, 0.78, 20.58], [2.69, 3.1, 20.58], [1.34, 0.78, 20.58], [-0.0, 3.1, 20.58], [1.34, 3.88, 21.11], [2.69, 1.55, 21.11], [-1.34, 3.88, 21.11], [-0.0, 1.55, 21.11], [1.34, 3.88, 22.77], [2.69, 1.55, 22.78], [-1.35, 3.88, 22.78], [0.0, 1.55, 22.78], [4.03, 0.75, 23.29], [2.67, 3.11, 23.29], [1.34, 0.77, 23.23], [0.02, 3.11, 23.29], [4.03, 0.8, 24.95], [2.71, 3.09, 24.95], [1.34, 0.77, 24.98], [-0.02, 3.09, 24.95], [2.71, 1.56, 25.37], [-1.35, 3.85, 25.38], [-0.02, 1.56, 25.37], [2.66, 1.51, 37.93], [-1.34, 3.92, 37.92], [0.07, 1.52, 37.93], [1.36, 3.88, 36.48], [-1.33, 2.32, 35.91], [1.36, 0.77, 35.37], [0.01, 3.1, 33.78], [4.04, 0.77, 33.78], [2.7, 3.1, 33.78], [1.36, 0.77, 32.17], [1.36, 3.88, 31.62], [-1.33, 2.32, 31.14], [2.69, 4.64, 29.47], [1.36, 2.34, 29.47], [0.03, 4.65, 29.48], [-1.34, 2.33, 28.03], [1.34, 0.77, 27.42], [1.34, 3.88, 26.55]], "relaxed_positions_A": [[-1.34, 2.33, 6.87], [4.03, 0.87, 7.43], [2.77, 3.06, 7.43], [1.34, 0.78, 7.59], [-0.08, 3.06, 7.43], [1.34, 3.88, 7.82], [2.6, 1.5, 8.08], [-1.34, 3.99, 8.08], [0.09, 1.5, 8.08], [1.34, 3.88, 9.57], [2.69, 1.55, 9.69], [-1.35, 3.88, 9.69], [-0.0, 1.55, 9.7], [4.03, 0.77, 10.19], [2.68, 3.11, 10.19], [1.34, 0.78, 10.23], [0.01, 3.11, 10.19], [4.03, 0.78, 11.84], [2.69, 3.1, 11.84], [1.34, 0.78, 11.84], [0.0, 3.1, 11.84], [1.34, 3.88, 12.38], [2.69, 1.55, 12.38], [-1.34, 3.88, 12.38], [0.0, 1.55, 12.38], [1.34, 3.88, 14.03], [2.69, 1.55, 14.03], [-1.34, 3.88, 14.03], [0.0, 1.55, 14.03], [4.03, 0.78, 14.56], [2.69, 3.1, 14.56], [1.34, 0.78, 14.56], [0.0, 3.1, 14.56], [4.03, 0.78, 16.21], [2.69, 3.1, 16.21], [1.34, 0.78, 16.21], [0.0, 3.1, 16.21], [1.34, 3.88, 16.74], [2.69, 1.55, 16.74], [-1.34, 3.88, 16.74], [0.0, 1.55, 16.74], [1.34, 3.88, 18.39], [2.69, 1.55, 18.39], [-1.34, 3.88, 18.39], [0.0, 1.55, 18.39], [4.03, 0.78, 18.93], [2.69, 3.1, 18.93], [1.34, 0.78, 18.93], [0.0, 3.1, 18.93], [4.03, 0.78, 20.58], [2.69, 3.1, 20.58], [1.34, 0.78, 20.58], [0.0, 3.1, 20.58], [1.34, 3.88, 21.11], [2.69, 1.55, 21.11], [-1.34, 3.88, 21.11], [0.0, 1.55, 21.11], [1.34, 3.88, 22.75], [2.69, 1.55, 22.75], [-1.34, 3.88, 22.75], [0.0, 1.55, 22.75], [4.03, 0.76, 23.31], [2.67, 3.11, 23.31], [1.34, 0.78, 23.25], [0.02, 3.11, 23.31], [4.03, 0.8, 24.94], [2.71, 3.09, 24.94], [1.34, 0.78, 24.92], [-0.02, 3.09, 24.94], [2.71, 1.56, 25.39], [-1.34, 3.86, 25.39], [-0.02, 1.56, 25.4], [2.65, 1.51, 37.92], [-1.35, 3.93, 37.9], [0.06, 1.52, 37.92], [1.35, 3.88, 36.46], [-1.34, 2.33, 35.89], [1.34, 0.78, 35.35], [0.0, 3.1, 33.76], [4.03, 0.77, 33.76], [2.69, 3.1, 33.76], [1.35, 0.78, 32.15], [1.34, 3.88, 31.58], [-1.35, 2.33, 31.08], [2.68, 4.65, 29.43], [1.35, 2.34, 29.43], [0.01, 4.65, 29.43], [-1.34, 2.33, 27.94], [1.35, 0.78, 27.39], [1.34, 3.88, 26.59]], "largest_force_eV_per_A": 0.031}, "notes_on_the_results": {"warnings": ["The slab of BeO carries a field, by which its levels are put 1.13 eV higher at the interface than in its middle. The values are less sure for that.", "Alone, the slab of BeO has states deep in its gap, as a face that isn't fully reconstructed does. Its bare levels, the dipole and the work may therefore be far from a real surface's."]}, "run_times": ["structure search with the learned potential PET-MAD and D3 (90 atoms): 420 s on 16 vCPUs (AMD EPYC).", "r²SCAN+rVV10 potentials and edges of a bulk crystal in our DFT code (4 atoms): 3 s on 16 vCPUs (AMD EPYC).", "HSE06 band edges of a bulk crystal in our DFT code (4 atoms): 4 s on 16 vCPUs (AMD EPYC).", "r²SCAN+rVV10 relaxation of a slab in our DFT code, 2 runs (90 atoms): 335 to 397 s each on 16 vCPUs (AMD EPYC).", "r²SCAN+rVV10 single point of a slab in our DFT code, 8 runs (18 to 90 atoms): 49 to 342 s each on 16 vCPUs (AMD EPYC, Intel Xeon).", "r²SCAN+rVV10 relaxation of a slab in our DFT code, 6 runs (18 to 90 atoms): 38 to 215 s each on 16 vCPUs (AMD EPYC, Intel Xeon)."]}